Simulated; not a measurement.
{"property": "how strain changes a point defect's energies", "host": "silicon", "formula": "Si", "defect": "Se on a site of Si paired with Sn on a site of Si", "symbol": "Se_Si–Sn_Si", "method": "Plane-wave PAW DFT, in a supercell of 256 sites with one k-point away from Γ, Gaussian smearing of 0.01 eV and no symmetry, at 0 K and without vibrations, dispersion or spin–orbit coupling. Each charge starts from its own lowest site, structure and spin, which a search of many sites, rebonded shapes and random moves had found in r²SCAN and HSE06, without strain and with an older build. HSE06 relaxed the atoms to 0.005 eV/Å without strain, and to 0.01 at each strain of the series. DD-r²SCAN and r²SCAN each moved the atoms again, without strain. Each method has its own lattice and elastic constants, and its cutoff's middle is 390 eV in HSE06, 450 eV in DD-r²SCAN and 450 eV in r²SCAN. DD-r²SCAN is a dielectric-dependent global hybrid on r²SCAN, whose 8.5% of exact exchange is the inverse of r²SCAN's optical permittivity. G₀W₀ gives only the slope of the host's gap, on r²SCAN's orbitals and lattice and among 6×6×6 k-points, and warned that its gap or screening isn't converged. Each relaxed cell was searched for lower electronic states, with an open shell's net spin held. A strained one starts from the unstrained structure and magnetic order, so another form may come lower under strain. Dipoles come from the stress less the perfect supercell's, averaged over the defect's own symmetry. Charged formation energies have Kumagai and Oba's correction, with r²SCAN's static permittivity and its slope in the strain. Their dipoles take the band edge's own slope, in place of the program's estimated offset.", "known_error": "Against measurements, and as a share of their mean size, HSE06 missed the volumes of 12 dopants in Si, Ge, GaAs and diamond by 20% on average, the pressure shifts of 16 levels in Si, Ge, GaAs and InP by 19%, and the traceless dipoles of 6 defects in Si and diamond by 26%, with every clear sign right. Most of those levels' shifts are largely the band's own. No other host was checked, and so no oxide or nitride.", "definitions": "Strain and stress are positive in tension. The conventional cell's a lies along x and its b in the plane of x and y, and tensors are listed as xx, yy, zz, yz, xz and xy. The elastic dipole is minus the formation energy's slope in the strain, with the atoms' chemical potentials fixed. The relaxation volume is that energy's slope in the pressure, where 1 Å³ is 6.24 meV/GPa. It's the crystal's change of volume at a fixed number of sites. An atom's listed neighbours are only its nearest, and may leave out bonds that are over about a tenth longer. A charged defect's values depend on where its electrons go, and have the Fermi level tied to the valence band's top unless they name the conduction band. Where a strain splits either edge, dipoles and slopes take its mean, while the series takes the highest valence state and the lowest conduction one. Under biaxial strain the crystal is a film on the named plane with a free face, and under uniaxial stress a bar along the named direction with free sides, both by linear elasticity. Slopes are for the printed orientation under each equivalent plane or direction. The series takes at each sign the one that lowers the energy most, as if the defect could turn. Each charge is oriented and turned by itself, so the difference of two charges' printed slopes needn't be a level's.", "notes": [], "host_crystal": {"space_group": "Fd-3m", "a_b_c_Å": {"HSE06": [5.439, 5.439, 5.439], "DD-r²SCAN": [5.438, 5.438, 5.438], "r²SCAN": [5.444, 5.444, 5.444]}, "volume_per_atom_Å3": {"HSE06": 20.11, "DD-r²SCAN": 20.1, "r²SCAN": 20.17}, "bulk_modulus_GPa": {"HSE06": 98, "DD-r²SCAN": 99, "r²SCAN": 97}, "elastic_constants_in_HSE06_GPa": {"C11": 169, "C12": 63, "C44": 81}, "band_gap_eV": {"HSE06": 1.14, "DD-r²SCAN": 1.13, "r²SCAN": 0.77}, "gap_under_pressure_meV_per_GPa": {"HSE06": -17.8, "DD-r²SCAN": -17.0, "r²SCAN": -17.7, "G₀W₀": -15.4}, "dipole_to_add_per_unit_charge_for_the_conduction_band_in_HSE06_eV": [-1.7, -1.7, -1.7, 0.0, 0.0, 0.0]}, "states": [{"charge": 2, "net_spin_μB": 0, "structure_in_HSE06": {"point_group_within_0.04_Å": "3m", "in_words": "One Sn has 3 Si at 2.52 Å and 1 Se at 2.73 Å, and lies 0.22 Å from a site of Si, which in the perfect crystal has 4 neighbours at a mean 2.35 Å. One Se has 3 Si at 2.47 Å and 1 Sn at 2.73 Å, and lies 0.16 Å from a site of Si, which in the perfect crystal has 4 neighbours at a mean 2.35 Å.", "nearest_atoms_Å": ["Se -0.79 0.79 0.79", "Sn 0.79 -0.79 -0.79", "Si 0.74 2.16 2.16", "Si -2.16 2.16 -0.74", "Si -2.16 -0.74 2.16", "Si -0.85 -2.15 -2.15", "Si 2.15 0.85 -2.15", "Si 2.15 -2.15 0.85"]}, "Bader_charges_and_volumes_in_HSE06": "Sn +0.31 e and 25.8 Å³; Se -1.04 e and 28.9 Å³", "elastic_dipole_eV": {"HSE06": [10.3, 10.3, 10.3, -0.3, 0.3, 0.3], "DD-r²SCAN": [10.4, 10.4, 10.4, -0.3, 0.3, 0.3], "r²SCAN": [10.4, 10.4, 10.4, -0.4, 0.4, 0.4]}, "relaxation_volume_Å3": {"HSE06": 16.8, "DD-r²SCAN": 16.8, "r²SCAN": 17.3}, "relaxation_volume_with_the_Fermi_level_at_the_conduction_band_Å3": {"HSE06": 11.1, "DD-r²SCAN": 11.4, "r²SCAN": 11.6}, "slopes_of_the_formation_energy": {"meV_per_%_of_biaxial_strain": {"(0 0 1), (0 1 0), (1 0 0)": {"HSE06": -129, "DD-r²SCAN": -132, "r²SCAN": -132}}, "meV_per_%_of_strain_under_uniaxial_stress": {"[1 1 0], [1 0 1], [0 1 -1]": {"HSE06": -64, "DD-r²SCAN": -65, "r²SCAN": -66}, "[1 -1 0], [1 0 -1], [0 1 1]": {"HSE06": -57, "DD-r²SCAN": -58, "r²SCAN": -58}}}}, {"charge": 1, "net_spin_μB": 1, "structure_in_HSE06": {"point_group_within_0.04_Å": "3m", "in_words": "One Se has 3 Si at 2.50 Å and 1 Sn at 2.72 Å, and lies 0.18 Å from a site of Si, which in the perfect crystal has 4 neighbours at a mean 2.35 Å. One Sn has 3 Si at 2.52 Å and 1 Se at 2.72 Å, and lies 0.18 Å from a site of Si, which in the perfect crystal has 4 neighbours at a mean 2.35 Å. The largest moments, in μB, are 0.11 on Si, 0.11 on Si and 0.10 on Si.", "nearest_atoms_Å": ["Se -0.78 -0.78 0.78", "Sn 0.78 0.78 -0.79", "Si -2.16 0.79 2.16", "Si -2.16 -2.16 -0.79", "Si 0.79 -2.16 2.16", "Si -0.83 2.16 -2.16", "Si 2.16 2.16 0.83", "Si 2.16 -0.83 -2.16"]}, "Bader_charges_and_volumes_in_HSE06": "Se -0.92 e and 28.4 Å³; Sn +0.30 e and 25.9 Å³", "elastic_dipole_eV": {"HSE06": [9.9, 9.9, 9.9, 1.1, 1.1, -1.1], "DD-r²SCAN": [10.1, 10.1, 10.1, 1.2, 1.2, -1.2], "r²SCAN": [10.0, 10.0, 10.0, 1.2, 1.2, -1.2]}, "relaxation_volume_Å3": {"HSE06": 16.2, "DD-r²SCAN": 16.4, "r²SCAN": 16.6}, "relaxation_volume_with_the_Fermi_level_at_the_conduction_band_Å3": {"HSE06": 13.3, "DD-r²SCAN": 13.6, "r²SCAN": 13.8}, "slopes_of_the_formation_energy": {"meV_per_%_of_biaxial_strain": {"(0 0 1), (0 1 0), (1 0 0)": {"HSE06": -124, "DD-r²SCAN": -128, "r²SCAN": -127}}, "meV_per_%_of_strain_under_uniaxial_stress": {"[1 1 0], [1 0 -1], [0 1 -1]": {"HSE06": -47, "DD-r²SCAN": -47, "r²SCAN": -47}, "[1 -1 0], [0 1 1], [1 0 1]": {"HSE06": -70, "DD-r²SCAN": -73, "r²SCAN": -72}}}}, {"charge": 0, "net_spin_μB": 0, "structure_in_HSE06": {"point_group_within_0.04_Å": "3m", "in_words": "One Se has 3 Si at 2.53 Å and 1 Sn at 2.72 Å, and lies 0.20 Å from a site of Si, which in the perfect crystal has 4 neighbours at a mean 2.35 Å. One Sn has 3 Si at 2.52 Å and 1 Se at 2.72 Å, and lies 0.16 Å from a site of Si, which in the perfect crystal has 4 neighbours at a mean 2.35 Å.", "nearest_atoms_Å": ["Se -0.78 -0.78 0.78", "Sn 0.78 0.78 -0.78", "Si -0.81 2.16 -2.16", "Si 2.16 2.16 0.81", "Si 2.16 -0.81 -2.16", "Si -2.16 0.82 2.16", "Si -2.16 -2.16 -0.82", "Si 0.82 -2.17 2.16"]}, "Bader_charges_and_volumes_in_HSE06": "Se -0.83 e and 28.1 Å³; Sn +0.28 e and 25.9 Å³", "elastic_dipole_eV": {"HSE06": [9.0, 9.0, 9.0, 1.6, 1.6, -1.6], "DD-r²SCAN": [9.2, 9.2, 9.2, 1.7, 1.7, -1.7], "r²SCAN": [9.1, 9.1, 9.1, 1.6, 1.6, -1.6]}, "relaxation_volume_Å3": {"HSE06": 14.7, "DD-r²SCAN": 14.9, "r²SCAN": 15.0}, "slopes_of_the_formation_energy": {"meV_per_%_of_biaxial_strain": {"(0 0 1), (0 1 0), (1 0 0)": {"HSE06": -113, "DD-r²SCAN": -116, "r²SCAN": -115}}, "meV_per_%_of_strain_under_uniaxial_stress": {"[1 1 0], [1 0 -1], [0 1 -1]": {"HSE06": -36, "DD-r²SCAN": -37, "r²SCAN": -37}, "[1 -1 0], [0 1 1], [1 0 1]": {"HSE06": -70, "DD-r²SCAN": -72, "r²SCAN": -71}}}}], "levels": [{"transition": "(+2/+1)", "above_the_valence_band_eV": {"HSE06": 0.59, "DD-r²SCAN": 0.5, "r²SCAN": 0.27}, "growth_of_its_distance_from_the_valence_band_meV_per_GPa": {"HSE06": -4, "DD-r²SCAN": -3, "r²SCAN": -4}, "growth_of_its_distance_from_the_conduction_band_meV_per_GPa": {"HSE06": -14, "DD-r²SCAN": -14, "r²SCAN": -14}}, {"transition": "(+1/0)", "above_the_valence_band_eV": {"HSE06": 0.93, "DD-r²SCAN": 0.87, "r²SCAN": 0.62}, "growth_of_its_distance_from_the_valence_band_meV_per_GPa": {"HSE06": -9, "DD-r²SCAN": -9, "r²SCAN": -10}, "growth_of_its_distance_from_the_conduction_band_meV_per_GPa": {"HSE06": -9, "DD-r²SCAN": -8, "r²SCAN": -8}}], "agreement_of_the_methods": "Each of the defect's volumes and slopes has 3 methods. Of the 18 that aren't close to zero, they agree on every sign, and their range is a median 3% of the largest size. They agree on the order of the charges' volumes.", "series_in_HSE06": {"hydrostatic_pressure": {"volume_change_%": [-1.5, 0.0, 1.5], "pressure_GPa": [1.52, 0.0, -1.42], "band_gap_eV": [1.109, 1.136, 1.162], "charge_+2": {"change_in_formation_energy_meV": [156, 0, -153], "the_same_at_the_conduction_band_meV": [102, 0, -101], "mean_distance_from_Sn_to_its_3_nearest_Si_Å": [2.514, 2.525, 2.535], "mean_distance_from_Se_to_its_3_nearest_Si_Å": [2.457, 2.472, 2.487]}, "charge_+1": {"change_in_formation_energy_meV": [150, 0, -148], "the_same_at_the_conduction_band_meV": [123, 0, -122], "mean_distance_from_Se_to_its_3_nearest_Si_Å": [2.488, 2.504, 2.52], "mean_distance_from_Sn_to_its_3_nearest_Si_Å": [2.51, 2.521, 2.532]}, "charge_0": {"change_in_formation_energy_meV": [135, 0, -135], "mean_distance_from_Se_to_its_3_nearest_Si_Å": [2.511, 2.527, 2.543], "mean_distance_from_Sn_to_its_3_nearest_Si_Å": [2.506, 2.517, 2.527]}, "(+2/+1)_above_the_valence_band_eV": [0.581, 0.587, 0.592], "(+1/0)_above_the_valence_band_eV": [0.917, 0.932, 0.945]}, "biaxial_strain_on_(0 0 1)_unless_another_is_named": {"strain_%": [-2.0, -1.0, 0.0, 1.0, 2.0], "stress_GPa": [-3.92, -1.9, 0.0, 1.8, 3.49], "volume_change_per_unit_strain": 1.26, "band_gap_eV": [0.89, 1.015, 1.136, 0.965, 0.799], "rise_of_the_valence_top_beyond_its_mean_slope_meV": [97, 46, 0, 86, 169], "what_spin–orbit_coupling_would_add_to_that_rise_meV": [0, 0, 0, -14, -16], "charge_+2": {"change_in_formation_energy_meV": [441, 218, 0, 39, 69], "the_same_at_the_conduction_band_meV": [-51, -24, 0, -303, -605], "mean_distance_from_Sn_to_its_3_nearest_Si_Å": [2.507, 2.516, 2.525, 2.534, 2.543], "mean_distance_from_Se_to_its_3_nearest_Si_Å": [2.448, 2.46, 2.472, 2.484, 2.497]}, "charge_+1": {"change_in_formation_energy_meV": [313, 162, 0, -48, -114], "the_same_at_the_conduction_band_meV": [67, 41, 0, -219, -451], "mean_distance_from_Se_to_its_3_nearest_Si_Å": [2.476, 2.49, 2.504, 2.516, 2.527], "mean_distance_from_Sn_to_its_3_nearest_Si_Å": [2.504, 2.512, 2.521, 2.531, 2.541]}, "charge_0": {"change_in_formation_energy_meV": [164, 97, 0, -130, -293], "mean_distance_from_Se_to_its_3_nearest_Si_Å": [2.496, 2.512, 2.527, 2.539, 2.546], "mean_distance_from_Sn_to_its_3_nearest_Si_Å": [2.5, 2.508, 2.517, 2.526, 2.536]}, "(+2/+1)_above_the_valence_band_eV": [0.459, 0.531, 0.587, 0.5, 0.405], "(+1/0)_above_the_valence_band_eV": [0.783, 0.866, 0.932, 0.849, 0.752]}, "uniaxial_stress_along_[1 1 0]_unless_another_is_named": {"strain_%": [-1.0, 0.0, 1.0], "stress_GPa": [-1.76, 0.0, 1.7], "volume_change_per_unit_strain": 0.59, "band_gap_eV": [1.027, 1.136, 1.048], "rise_of_the_valence_top_beyond_its_mean_slope_meV": [74, 0, 40], "what_spin–orbit_coupling_would_add_to_that_rise_meV": [-13, 0, -5], "charge_+2": {"direction": ["[1 -1 0]", null, "[1 1 0]"], "change_in_formation_energy_meV": [203, 0, 14], "the_same_at_the_conduction_band_meV": [-15, 0, -162], "mean_distance_from_Sn_to_its_3_nearest_Si_Å": [2.522, 2.525, 2.531], "mean_distance_from_Se_to_its_3_nearest_Si_Å": [2.469, 2.472, 2.481]}, "charge_+1": {"direction": ["[1 1 0]", null, "[1 -1 0]"], "change_in_formation_energy_meV": [116, 0, -40], "the_same_at_the_conduction_band_meV": [7, 0, -128], "mean_distance_from_Se_to_its_3_nearest_Si_Å": [2.502, 2.504, 2.513], "mean_distance_from_Sn_to_its_3_nearest_Si_Å": [2.519, 2.521, 2.529]}, "charge_0": {"direction": ["[1 1 0]", null, "[1 -1 0]"], "change_in_formation_energy_meV": [28, 0, -87], "mean_distance_from_Se_to_its_3_nearest_Si_Å": [2.525, 2.527, 2.535], "mean_distance_from_Sn_to_its_3_nearest_Si_Å": [2.515, 2.517, 2.525]}, "(+2/+1)_above_the_valence_band_eV": [0.5, 0.587, 0.534], "(+1/0)_above_the_valence_band_eV": [0.843, 0.932, 0.884]}}, "run_times": ["HSE06 relaxation and search for lower states of the perfect supercell, in the DFT code (256 atoms): 30 s on one H200.", "HSE06 relaxation and search for lower states, in the DFT code, 3 runs (256 atoms): 42 to 51 s each on one H100.", "HSE06 relaxations and searches for lower states under strain of the perfect supercell, in the DFT code, 2 runs (256 atoms): 59 to 105 s each on one H100.", "HSE06 relaxations and searches for lower states under strain of the perfect supercell, in the DFT code, 2 runs (256 atoms): 61 to 65 s each on one H200.", "HSE06 relaxations and searches for lower states under strain, in the DFT code, 3 runs (256 atoms): 279 to 296 s each on one H100.", "DD-r²SCAN relaxation and search for lower states of the perfect supercell, in the DFT code (256 atoms): 47 s on one H200.", "DD-r²SCAN relaxation and search for lower states, in the DFT code, 3 runs (256 atoms): 54 to 73 s each on one H100.", "r²SCAN relaxation and search for lower states of the perfect supercell, in the DFT code (256 atoms): 158 s on 16 vCPUs (AMD EPYC).", "r²SCAN relaxation and search for lower states, in the DFT code, 3 runs (256 atoms): 151 to 848 s each on 16 vCPUs (AMD EPYC, AMD EPYC 9755, Intel Xeon)."]}